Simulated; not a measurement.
{"formula": "Fr3LiF4", "space_group": "C2/m", "property": "orbital make-up of the electronic states", "method": {"name": "r²SCAN, with Löwdin's projections of the states", "program": "our DFT code", "known_error": "In our tests on 61 crystals, our DFT code and VASP agreed within 0.05 eV on a centre and 1 point on a share nine times in ten, but another choice of orbitals often changes a share by 10 to 60% of itself, and typically moves a centre by 0.1 eV, or by 0.3 for an early metal's d and 0.7 for a metal's p."}, "notes": ["Our DFT code projects the states on free atoms' orbitals, made orthogonal by Löwdin's method, and our own script averages over energy, so counts and shares are approximate.", "A shell's centre is the mean energy of the middle 80% of its filled states, over all its element's atoms, and its marks are the means around their 10% and 90% points. Its count includes its share of the bonds, so a formally empty shell has one too.", "What a shell has below the lowest energy that is counted, as in the 2s bands of N, O and F, is left out, so its count can be short.", "Energies are from the valence-band top, and states are counted down to −12 eV. A shell may have gaps between its marks, so its centre is a mean and needn't be a level. Weight in a distant band can pull a mark far out, and the centre too.", "The shares of the highest filled and the lowest empty state are means over any states that are degenerate with them. Those within 0.3 eV can differ, since a flatter band nearby can outweigh that state.", "The values leave out spin–orbit coupling.", "The remaining notes are on the crystal's structure and ground state.", "Nearly all the compounds of Fr from which the hull is built are copies of like elements' compounds, so a missing competing phase is likelier than usual.", "The gap of a halide in r²SCAN is typically 25 to 35% too narrow, by our tests.", "With spin–orbit coupling a gap in r²SCAN is usually too narrow, so it needn't be nearer the real one than the gap without."], "caution": "Some of these results are doubtful; see the notes after them.", "structure": {"cell": {"a": 13.965, "b": 6.169, "c": 9.134, "beta": 104.11}, "sites": [["Fr", "4i", 0.0728, 0, 0.7324], ["Fr", "4i", 0.1916, 0, 0.1484], ["Fr", "4i", 0.3678, 0, 0.6003], ["Li", "4i", 0.421, 0, 0.0397], ["F", "4g", 0, 0.272, 0], ["F", "4i", 0.1447, 0, 0.4528], ["F", "4i", 0.2986, 0, 0.8968], ["F", "4i", 0.413, 0, 0.2449]], "relaxed_in": "r²SCAN", "starting_structure": "a guess, made by putting other elements into another crystal's structure, with its cell estimated from like compounds, by learned potentials and a fit to DFT's volumes"}, "values": {"filled_shells": {"F 2p": {"electrons_per_atom": 5.8, "centre_eV": -0.6, "lower_mark_eV": -1.5, "upper_mark_eV": -0.2}}, "shares_within_0.3_eV_of_the_valence_band_top_percent": {"F 2p": 91, "the rest": 9}, "shares_within_0.3_eV_of_the_conduction_band_bottom_percent": {"F 2p": 1, "the rest": 99}, "shares_of_the_highest_filled_state_percent": {"F 2p": 91, "the rest": 9}, "shares_of_the_lowest_empty_state_percent": {"the rest": 100}}, "ground_state": {"method": "r²SCAN", "program": "our DFT code", "energy_above_hull_meV_per_atom": 15, "magnetic_order": "none"}, "notes_on_the_results": {"notes": ["The rest of the states lies in shells that aren't named, such as most elements' outer s, or in no orbital, as between the atoms. At the conduction-band bottom it is so large that the named shells are a poor description. Most metals' empty p shells aren't projected on, so their neighbours' counts and shares take in part of that weight."]}, "run_times": {"this_property": ["Our DFT code, r²SCAN single point with density of states (16 atoms, 75 k-points, 700-point k-mesh for the density of states): 49 s on 16 vCPUs (Intel Xeon)."]}}